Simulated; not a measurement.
{"formula": "Gd5Tc2O12", "space_group": "C2/m", "property": "effective masses", "method": {"name": "r²SCAN without spin–orbit coupling or phonons, as the bare bands' conductivity masses, averaged over each edge's carriers at 300 K", "program": "The DFT code and BoltzTraP2 26.3.1"}, "notes": ["A carrier's mass is the harmonic mean over directions.", "The distance to the next band is the least at one k-point, among the states within 0.1 eV of the edge.", "The masses are averaged over magnetic domains.", "Spin–orbit coupling on its heavy atoms can change the masses markedly.", "The moments are held in their order, which a real crystal may have lost at 300 K. Another order, even of nearly the same energy, can halve or double a heavy mass.", "Values are capped at 50 mₑ. A heavier mass is only rough, and the interpolation's noise can make it far too light.", "The remaining notes are on the crystal's structure and ground state.", "r²SCAN can choose the wrong magnetic order, or give one to a crystal that really has none."], "caution": "Some of these results are doubtful; see the notes after them.", "structure": {"cell": {"a": 12.527, "b": 5.715, "c": 7.547, "beta": 107.78}, "sites": [["Gd", "2a", 0, 0, 0], ["Gd", "4i", 0.3051, 0, 0.1428], ["Gd", "4i", 0.3129, 0, 0.6709], ["Tc", "4h", 0, 0.2216, 0.5], ["O", "4i", -0.0002, 0, 0.3012], ["O", "4i", 0.499, 0, 0.3265], ["O", "8j", 0.1545, 0.2515, 0.0755], ["O", "8j", 0.1621, 0.2508, 0.5812]], "relaxed_in": "r²SCAN", "starting_structure": "a guess, made by putting other elements into another crystal's structure, and relaxing or resizing it with learned potentials"}, "values": {"electron_mass_mₑ": 36, "electron_masses_by_direction_mₑ": {"at 4° from a": 23, "along b": 31, "at 4° from the normal to the ab plane": "over 50"}, "electron_density_of_states_mass_mₑ": 12, "effective_density_of_conduction_states_at_300_K_per_cm3": 1.1e+21, "distance_to_the_next_conduction_band_of_its_spin_eV": 0.94, "hole_mass_mₑ": 6.2, "hole_masses_by_direction_mₑ": {"at 5° from a": 3.1, "along b": 8.5, "at 5° from the normal to the ab plane": 21}, "hole_density_of_states_mass_mₑ": 5.9, "effective_density_of_valence_states_at_300_K_per_cm3": 3.6e+20, "distance_to_the_next_valence_band_of_its_spin_eV": 0.03}, "ground_state": {"method": "r²SCAN", "program": "dft", "energy_above_hull_meV_per_atom": 0, "magnetic_order": "antiferromagnetic"}, "notes_on_the_results": {"notes": ["Electrons: 23.3 mₑ at 4° from a, 30.7 along b and 130 at 4° from the normal to the ab plane, with a harmonic mean of 36.0. Their density-of-states mass, with all bands and valleys, is 12.5 mₑ. At the edge's own wavevector, the next band of its spin lies 1.05 eV higher. Among the states within 0.1 eV of the edge, that vertical distance falls to about 0.94 eV.", "The gap of these bands, 0.22 eV, is well under HSE06's, 1.19, but HSE06 can overstate the gaps of such compounds, so either may be the nearer.", "The real crystal may be a metal, without these band edges.", "The magnetic cell is twice as large as the crystal's primitive cell. That folds the bands, so the next band can be the same one, brought from another wavevector.", "The remaining notes are on the crystal's structure and ground state.", "Without a U, the gap in r²SCAN of a compound with moments on an open d shell can be several times too narrow."], "on_the_method": {"known_error": "We have no test on magnets or on bands as narrow as its electrons' and holes', whose masses depend strongly on the functional, and whose real carriers often hop as small polarons."}}, "run_times": {"this_property": ["r²SCAN single point with band energies, 7 runs (38 atoms, 90 k-points, spin-polarised): from 22 s (bands at 1 k-point) to 4.4 min (bands at 160 k-points) on 16 vCPUs, summing to 16 min.", "BoltzTraP2, band interpolation and Boltzmann transport (38 atoms, 8 bands, 230 irreducible k-points): 4 s on 4 vCPUs (Intel Xeon).", "Together these used 4.3 vCPU-hours."]}}